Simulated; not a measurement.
{"formula": "EuTh4As5", "space_group": "C2/m", "property": "orbital make-up of the electronic states", "method": {"name": "r²SCAN+rVV10, with Löwdin's projections of the states", "program": "our DFT code", "known_error": "In our tests on 61 crystals, our DFT code and VASP agreed within 0.05 eV on a centre and 1 point on a share nine times in ten, but another choice of orbitals often changes a share by 10 to 60% of itself, and typically moves a centre by 0.1 eV, or by 0.3 for an early metal's d and 0.7 for a metal's p."}, "notes": ["Our DFT code projects the states on free atoms' orbitals, made orthogonal by Löwdin's method, and our own script averages over energy, so counts and shares are approximate.", "A shell's centre is the mean energy of the middle 80% of its filled states, over all its element's atoms, and its marks are the means around their 10% and 90% points. Its count includes its share of the bonds, so a formally empty shell has one too.", "Energies are from the Fermi level, and states are counted down to −12 eV, or −17 for Eu 5d, Th 6d, As 4s and As 4p. A shell may have gaps between its marks, so its centre is a mean and needn't be a level. Weight in a distant band can pull a mark far out, and the centre too.", "Densities of states are of both spins, and are converged to about 5%, except beside narrow peaks and in dips. Those at the Fermi level are averaged over about 0.1 eV, so beside a steep edge they take in its tail.", "The rest of the states lies in shells that aren't named, such as most elements' outer s, or in no orbital, as between the atoms. Most metals' empty p shells aren't projected on, so their neighbours' counts and shares take in part of that weight.", "The d shells of Eu and Th are wide enough to take in part of the neighbours' states, so their weight in the filled states and at the Fermi level can be too high.", "The f shell of Th is empty in the free atom, so its count is mixed in from other states, and its weight in the filled states and at the Fermi level depends much on the projection.", "These states are calculated without spin–orbit coupling, which would split Eu 4f, Th 5f and Th 6d.", "The remaining notes are on the crystal's structure and ground state.", "r²SCAN puts Eu's filled 4f levels too high, which narrows the gap of a compound of divalent Eu or closes it, and its volume can be 5% too small."], "caution": "The crystal's structure or ground state is in some doubt; see the notes after the results.", "values": {"filled_shells": {"Eu 5d": {"electrons_per_atom": 1.7, "centre_eV": null, "lower_mark_eV": null, "upper_mark_eV": -0.8}, "Eu 4f": {"electrons_per_atom": 6.8, "centre_eV": -0.41, "lower_mark_eV": -0.5, "upper_mark_eV": -0.3}, "Th 6d": {"electrons_per_atom": 2.6, "centre_eV": null, "lower_mark_eV": null, "upper_mark_eV": -0.6}, "Th 5f": {"electrons_per_atom": 0.5, "centre_eV": -2.06, "lower_mark_eV": -5.3, "upper_mark_eV": -0.2}, "As 4s": {"electrons_per_atom": 1.4, "centre_eV": -10.89, "lower_mark_eV": -11.4, "upper_mark_eV": -10.1}, "As 4p": {"electrons_per_atom": 3.7, "centre_eV": -3.0, "lower_mark_eV": -4.3, "upper_mark_eV": -2.1}}, "states_at_the_fermi_level_per_eV_per_atom": 0.51, "mean_states_per_eV_per_atom_in_ranges_from_the_fermi_level": {"−1.5 to 0 eV": 0.67, "−0.3 to 0 eV": 0.55, "0 to 0.3 eV": 0.58, "0 to 1.5 eV": 0.89}, "shares_at_the_fermi_level_percent": {"Th 6d": 46, "Th 5f": 23, "Eu 4f": 13, "As 4p": 9, "Eu 5d": 5, "the rest": 3}, "states_at_the_fermi_level_per_eV_per_atom_of_its_element": {"Eu 5d": 0.27, "Eu 4f": 0.66, "Th 6d": 0.59, "Th 5f": 0.29, "As 4s": 0.003, "As 4p": 0.087}}, "structure": {"cell": {"a": 14.081, "b": 4.251, "c": 10.414, "beta": 119.55}, "sites": [["Eu", "2a", 0, 0, 0], ["Th", "4i", 0.2015, 0, 0.8003], ["Th", "4i", 0.4016, 0, 0.6019], ["As", "2c", 0, 0, 0.5], ["As", "4i", 0.2005, 0, 0.302], ["As", "4i", 0.3974, 0, 0.1009]], "relaxed_in": "r²SCAN+rVV10", "starting_structure": "a guess, made by putting other elements into another crystal's structure, and relaxing or resizing it with learned potentials"}, "ground_state": {"method": "r²SCAN+rVV10", "program": "our DFT code", "energy_above_hull_meV_per_atom": 3, "magnetic_order": "antiferromagnetic", "kind_of_order_is_decided_in_this_method": false}, "notes_on_the_results": {"notes": ["Part of Eu 5d lies far down, among the s bands, which pull its lower mark down to −10.8 eV, and can pull its centre too, which comes out at −3.50 eV, so neither is given as a value.", "Part of Th 6d lies far down, among the s bands, which pull its lower mark down to −8.9 eV, and can pull its centre too, which comes out at −3.19 eV, so neither is given as a value.", "Within 1.5 eV of the Fermi level the density of states, per eV and atom and averaged over about 0.1 eV, is highest (3.01) at −0.40 eV. It stays above half of that from −0.53 to −0.28 eV. Within 1.5 eV of the Fermi level it is lowest (0.011) at the lower end of that range.", "The remaining notes are on the crystal's structure and ground state.", "The magnetic order is undecided, since the lowest states are too close to rank with confidence.", "r²SCAN+rVV10 can choose the wrong magnetic order in a metal."]}, "run_times": {"this_property": ["Our DFT code, r²SCAN+rVV10 single point with density of states, with its SCF unconverged (20 atoms, 96 k-points, 672-point k-mesh for the density of states, spin-polarised): 3.1 min on 16 vCPUs (AMD EPYC).", "Our DFT code, r²SCAN+rVV10 single point with density of states (20 atoms, 96 k-points, 672-point k-mesh for the density of states, spin-polarised): 4.2 min on 32 vCPUs (AMD EPYC).", "Together these used 3.1 vCPU-hours."]}}